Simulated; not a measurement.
{"formula": "Mg3PdIn3Ge2", "space_group": "P-62m", "property": "Bader charges", "method": {"name": "r²SCAN, with Bader's analysis of the density", "program": "our DFT code", "known_error": "In our tests on over 100 crystals, our DFT code's and VASP's mean charges of an element differed by 0.01 e in the median, and by about 0.3 e at most, in perchlorates, where our DFT code's match a calculation with all the electrons."}, "notes": ["A Bader charge is not an oxidation state: in a salt it's usually smaller, and in an alloy it also counts how the atoms share the space.", "Our own script averages the atoms' charges, and gives any maximum of the density on a bond between two like atoms of a non-metal or metalloid to those atoms.", "Electrons between the atoms, as in an electride, count as an atom's unless the density has a maximum there."], "structure": {"cell": {"a": 7.21, "c": 4.101}, "sites": [["Mg", "3f", 0.3927, 0, 0], ["Pd", "1a", 0, 0, 0], ["In", "3g", 0.7441, 0, 0.5], ["Ge", "2d", "1/3", "2/3", 0.5]], "relaxed_in": "r²SCAN", "starting_structure": "a guess, made by putting other elements into a known structure and scaling its cell"}, "values": {"mean_charges_e": {"Mg": 1.58, "Pd": -1.62, "In": 0.05, "Ge": -1.63}, "mean_basin_volumes_Å3": {"Mg": 7.2, "Pd": 26.5, "In": 23.5, "Ge": 33.1}}, "ground_state": {"method": "r²SCAN", "program": "our DFT code", "energy_above_hull_meV_per_atom": 101, "magnetic_order": "none"}, "run_times": {"this_property": ["Our DFT code, r²SCAN single point with Bader charges (9 atoms, 588 k-points): 27 s on 4 vCPUs (AMD EPYC)."]}}